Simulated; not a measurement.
{"series": "Ordered monolayers: R–SH → RS* + H*; bare α-Al₂O₃(0001); 2.56 molecules per nm²", "what_changes": "the tail", "about": "These values are gathered from the members' own records, and the series may have further members that aren't given here. A pair of members is compared in the methods that have both. The methods disagree on it if two put it in opposite orders, each by more than any stated margin, and it's otherwise too close to tell if one is within that margin. Signs are counted likewise. A percentage is null where the mean size is within the margin. Agreement between methods doesn't show that they're right.", "quantities": [{"quantity": "the energy of the equation, per molecule, in eV", "members": [{"member": "R = ethyl", "rev-vdW-DF2": -1.57, "r²SCAN+rVV10": -1.68, "optB88-vdW": -1.7, "BEEF-vdW": -1.41}, {"member": "R = 1H,1H,2H,2H-perfluorohexyl", "rev-vdW-DF2": -2.21, "r²SCAN+rVV10": -2.5, "optB88-vdW": -2.61, "BEEF-vdW": -1.89}, {"member": "R = pentafluorophenyl", "rev-vdW-DF2": -1.99, "r²SCAN+rVV10": -2.25, "optB88-vdW": -2.27, "BEEF-vdW": -1.68}, {"member": "R = phenyl", "rev-vdW-DF2": -2.19, "r²SCAN+rVV10": -2.34, "optB88-vdW": -2.4, "BEEF-vdW": -1.77}, {"member": "R = benzyl", "rev-vdW-DF2": -2.27, "r²SCAN+rVV10": -2.45, "optB88-vdW": -2.51, "BEEF-vdW": -1.82}, {"member": "R = octyl", "rev-vdW-DF2": -2.09, "r²SCAN+rVV10": -2.19, "optB88-vdW": -2.42, "BEEF-vdW": -1.78}, {"member": "R = 1H,1H,2H,2H-perfluorodecyl", "rev-vdW-DF2": -2.34, "r²SCAN+rVV10": -2.78, "optB88-vdW": -2.98, "BEEF-vdW": -2.03}, {"member": "R = 11-aminoundecyl", "rev-vdW-DF2": -2.33, "r²SCAN+rVV10": -2.41, "optB88-vdW": -2.78, "BEEF-vdW": -1.98}, {"member": "R = 11-hydroxyundecyl", "rev-vdW-DF2": -2.25, "r²SCAN+rVV10": -2.41, "optB88-vdW": -2.72, "BEEF-vdW": -1.71}, {"member": "R = undec-10-enyl", "rev-vdW-DF2": -2.3, "r²SCAN+rVV10": -2.4, "optB88-vdW": -2.72, "BEEF-vdW": -1.9}, {"member": "R = undecyl", "rev-vdW-DF2": -2.3, "r²SCAN+rVV10": -2.43, "optB88-vdW": -2.75, "BEEF-vdW": -1.83}, {"member": "R = 12,12,12-trifluorododecyl", "rev-vdW-DF2": -2.33, "r²SCAN+rVV10": -2.42, "optB88-vdW": -2.83, "BEEF-vdW": -2.07}, {"member": "R = biphenyl-4-yl", "rev-vdW-DF2": -1.88, "r²SCAN+rVV10": -2.01, "optB88-vdW": -2.21, "BEEF-vdW": -1.32}, {"member": "R = dodecyl", "rev-vdW-DF2": -2.35, "r²SCAN+rVV10": -2.43, "optB88-vdW": -2.81, "BEEF-vdW": -2.01}, {"member": "R = octadecyl", "rev-vdW-DF2": -2.87, "r²SCAN+rVV10": -2.9, "optB88-vdW": -3.52, "BEEF-vdW": -2.54}], "agreement": {"margin": 0.1, "r²SCAN+rVV10 against rev-vdW-DF2": {"on_each_member's_sign": {"agree": 15, "disagree": 0}, "on_each_pair's_order": {"agree": 59, "disagree": 0, "too_close_to_tell": 46}, "mean_difference": -0.155, "mean_absolute_difference_as_percent_of_the_mean_size": 7.0, "mean_absolute_difference_in_changes_between_members_as_percent_of_their_mean_size": 37.2}, "optB88-vdW against rev-vdW-DF2": {"on_each_member's_sign": {"agree": 15, "disagree": 0}, "on_each_pair's_order": {"agree": 66, "disagree": 0, "too_close_to_tell": 39}, "mean_difference": -0.397, "mean_absolute_difference_as_percent_of_the_mean_size": 17.9, "mean_absolute_difference_in_changes_between_members_as_percent_of_their_mean_size": 58.6}, "BEEF-vdW against rev-vdW-DF2": {"on_each_member's_sign": {"agree": 15, "disagree": 0}, "on_each_pair's_order": {"agree": 60, "disagree": 0, "too_close_to_tell": 45}, "mean_difference": 0.369, "mean_absolute_difference_as_percent_of_the_mean_size": 16.6, "mean_absolute_difference_in_changes_between_members_as_percent_of_their_mean_size": 41.6}}}, {"quantity": "the change of work function, in eV"}]}